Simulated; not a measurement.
{"series": "Pairs of an interstitial O with a defect on a site of Y in bixbyite Y2O3, at the charge -2", "what_changes": "the partner", "about": "These values are gathered from the members' own records, and the series may have further members that aren't given here. A pair of members is compared in the methods that have both. The methods disagree on it if two put it in opposite orders, each by more than any stated margin, and it's otherwise too close to tell if one is within that margin. Signs are counted likewise. A percentage is null where the mean size is within the margin. Agreement between methods doesn't show that they're right.", "quantities": [{"quantity": "the relaxation volume with the Fermi level tied to the valence band's edge, in Å³", "methods_and_checks": ["Plane-wave PAW DFT, from supercells' stresses, with each method on its own lattice. Against measurements, and as a share of their mean size, HSE06 missed the volumes of 12 dopants in Si, Ge, GaAs and diamond by 20% on average, the pressure shifts of 16 levels in Si, Ge, GaAs and InP by 19%, and the traceless dipoles of 6 defects in Si and diamond by 26%, with every clear sign right. Most of those levels' shifts are largely the band's own. No other host was checked, and so no oxide or nitride."], "members": [{"member": "Al on a site of Y", "HSE06": 7.0, "DD-r²SCAN": 6.2, "r²SCAN": 6.4}, {"member": "Hf on a site of Y", "HSE06": 4.1, "DD-r²SCAN": 3.6, "r²SCAN": 3.6}, {"member": "Zr on a site of Y", "HSE06": 4.7, "DD-r²SCAN": 4.3, "r²SCAN": 4.6}], "agreement": {"margin": 0.7, "all methods": {"on_each_member's_sign": {"agree": 3, "disagree": 0}, "on_each_pair's_order": {"agree": 2, "disagree": 0, "too_close_to_tell": 1}}, "DD-r²SCAN against HSE06": {"on_each_member's_sign": {"agree": 3, "disagree": 0}, "on_each_pair's_order": {"agree": 2, "disagree": 0, "too_close_to_tell": 1}, "mean_difference": -0.567, "mean_absolute_difference_as_percent_of_the_mean_size": 10.8, "mean_absolute_difference_in_changes_between_members_as_percent_of_their_mean_size": 13.8}, "r²SCAN against HSE06": {"on_each_member's_sign": {"agree": 3, "disagree": 0}, "on_each_pair's_order": {"agree": 2, "disagree": 0, "too_close_to_tell": 1}, "mean_difference": -0.4, "mean_absolute_difference_as_percent_of_the_mean_size": 7.6, "mean_absolute_difference_in_changes_between_members_as_percent_of_their_mean_size": 17.2}}}]}